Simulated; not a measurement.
{"reaction": "Rh(CH2CHCH2)(CO)2 + HF → RhH(CH2CHCH2)F(CO)2", "what": "Oxidative addition in the gas: the metal inserts into the F–H bond of HF.", "abbreviations": {"CH2CHCH2": "allyl"}, "about": "One reaction of two uncharged molecules in the gas. The first is a precursor for atomic layer or chemical vapour deposition, a fragment of one or the product of its earlier exchanges, and the other a co-reactant, etchant, by-product or radical that it may meet. Such reactions run where doses overlap, and are only analogues of those on a surface. The reaction was listed by rule, so the same pair may react faster in another way, and its molecules may never have been made. Each is taken as a monomer, though some, such as BH3 and many of Al's, dimerise. Formulas show which atoms are joined, and no multiple bonds.", "method": {"program": "PySCF 2.15.1, in Gaussian basis sets with density fitting. Elements beyond Kr have scalar-relativistic core potentials, and lighter ones no relativity.", "search": "The learned potential OrbMol-v2 searched each molecule's shapes, conformers and spins. It sought the path from random guesses with the bonds half made, and by drawing the free molecules together, and followed each saddle down on both sides. Isomers of one complex are taken to interconvert freely.", "structures": "The lowest few forms of each molecule and the lowest path's saddles were relaxed in ωB97X-D3(BJ), in def2-TZVP with def2-SVP on C and H. So were that path's intermediates, and the reactants' complex and the deepest one where the potential binds them by over 34 kJ/mol, in one whole spin. That functional also gave the harmonic vibrations (by finite differences), the dipoles, the Mayer bond orders and the Hirshfeld charges, whose free atoms are spherical, spin-restricted Hartree–Fock ones.", "energies": "Single points on those structures in def2-TZVPD, with no counterpoise correction. ωB97M-V is the main method, and each molecule has the spin that is lowest in it. Open shells are unrestricted, and so is a singlet saddle, pair's complex or molecule with a partly filled d shell, where ωB97X-D3(BJ) finds that lower. Those states were tested for stability only in that functional, from which the others start. The d⁰ molecules of Cr, Ru and Os were tested too, unless a doubt says otherwise, but are taken as open shells only where all four functionals prefer that by 8 kJ/mol or more, since exact exchange favours it. Other singlet molecules are restricted and untested. r²SCAN has no exact exchange, and usually puts barriers too low. Spin–orbit coupling is left out, but for the levels of free O, OH and halogen atoms, which are from separate first-order PBE0 runs in our DFT code.", "CCSD(T)": "On restricted Hartree–Fock orbitals with a frozen core, in def2-TZVPP, plus MP2's change on going to def2-QZVPP. It isn't extrapolated to a complete basis. Transition metals' outer s and p shells, and the d shells of Ga to Br and In to I, are correlated in these valence bases with no counterpoise correction, which overbinds their saddles and complexes (by up to 26 kJ/mol, or 39%, in a few tests in MP2).", "thermal_terms": "Ideal gases at 1 bar, of rigid rotors with unscaled harmonic vibrations, each in one conformer. The entropy of modes under about 100 cm⁻¹ is damped by Grimme's formula. All the methods share these terms.", "rates": "Transition-state theory from the free reactants over each saddle, with Eckart's tunnelling. That is in series with their meeting, as hard spheres 5 Å across, and with the products' parting, by detailed balance with such a meeting (or for a single product, with its falling apart at kT/h). They're forward rates, in the limit of high pressure, with any complex in a steady state. An error of 10 kJ/mol changes one eightfold at 300 °C. The shared entropies' error can be tenfold too, and isn't in the spread."}, "known_errors": ["Against measurements on small molecules, ωB97M-V missed three of our five marks. Its reaction enthalpies are off by 7 kJ/mol on average (8%) in 27 cases with no transition metal, which passed, and by 20 (24%) in 14 with one, which missed. Its 16 rates of abstraction are off threefold on average, which passed. Its 12 other rates are off twentyfold, and their changes between like cases by 106%, which missed. The worst are its only two of transition metals: Ti(NMe2)4 with NH3 is ten million times too slow, for no known reason, and Fe(CO)4 with H2, which changes spin, 20,000 times too fast. Its 20 activation energies are off by 7 kJ/mol (42%), which missed. In that order CCSD(T), which lacks that Ti case, is off by 6%, 16%, elevenfold, eightfold and 21%. Four more cases have no calculated rate. Nearly all the rates are of silanes and germanes, and none is of Mo, W, Ru, Rh or Ir, nor of an exchange between centres, a silylation, an addition to an oxo or a transfer of O.", "In 47 random cases with a rate, most of them small, a separate search from other random starts gave one over ten times higher in 1 (2%), by 300,000 times, and over ten times lower in 2.", "DFT refines only the potential's lowest saddle for a stage, unless that fails. "], "molecules": {"Rh(CH2CHCH2)(CO)2": {"spin": "singlet", "charges_e": ["Rh +0.16"], "dipole_D": 2.03, "symmetry_number": 1}, "HF": {"spin": "singlet", "reacting_bonds": ["F–H 0.93 Å, order 0.97"], "charges_e": ["F -0.22"], "dipole_D": 1.9, "symmetry_number": 1}, "RhH(CH2CHCH2)F(CO)2": {"search": "This form is from a further search, which made its ligands change places. It's 23 kJ/mol under the first search's in ωB97M-V, from which the path was sought.", "spin": "singlet", "reacting_bonds": ["Rh–F 2.07 Å, order 0.63", "Rh–H 1.55 Å, order 0.85"], "charges_e": ["Rh +0.36"], "dipole_D": 4.15, "symmetry_number": 1}}, "the_parted_bond_in_the_product": "F–H 3.62 Å, order 0.05", "reaction_enthalpy_at_298_K_kJ_mol": {"ωB97M-V": 41.6, "PW6B95-D3(BJ)": 55.5, "PBE0-D3(BJ)": 57.2, "r²SCAN-D4": 30.4, "CCSD(T)": 51.6, "range": "26.8 kJ/mol, 57% of their mean size", "signs": "agree"}, "of_which_zero_point_kJ_mol": 7.4, "reaction_entropy_at_298_K_J_mol_K": -148.7, "ωB97M-V_reaction_free_energy_at_1_bar_kJ_mol": {"100 °C": 97.2, "200 °C": 112.2, "300 °C": 127.1, "400 °C": 142.0}, "paths": [{"whole_spin": "singlet", "tries": 160, "path": "The lowest found. A lower one may exist.", "stages": [{"saddle_between": "the reactants' complex and the product, by descents on the potential, whose saddle is like this one", "imaginary_mode_cm-1": "1022i", "enthalpy_over_the_free_reactants_at_298_K_kJ_mol": {"ωB97M-V": 151.2, "PW6B95-D3(BJ)": 157.2, "PBE0-D3(BJ)": 152.7, "r²SCAN-D4": 119.2, "CCSD(T)": 156.5, "range": "38.0 kJ/mol, 26% of their mean size", "signs": "agree"}, "of_which_zero_point_kJ_mol": -1.3, "entropy_at_298_K_J_mol_K": -138.1, "parting": ["F–H 1.50 Å, order 0.23"], "forming": ["Rh–F 2.17 Å, order 0.44", "Rh–H 1.56 Å, order 0.67"], "charge_on_the_first_reactants_atoms_e": 0.31, "structure_Å": "Rh 0.00 0.00 0.00; C -0.26 -2.24 0.66; H 0.49 -2.10 1.44; H -1.22 -2.68 0.94; C 0.10 -2.14 -0.68; H -0.63 -2.43 -1.44; C 1.23 -1.34 -1.07; H 2.12 -1.36 -0.43; H 1.43 -1.22 -2.13; C -1.21 0.93 1.24; O -1.87 1.51 1.95; C -0.50 0.90 -1.55; O -0.81 1.43 -2.51; F 1.61 0.07 1.46; H 1.19 0.95 0.33"}]}], "rates": {"°C": [100, 200, 300, 400], "log10_rate_constant_cm3_per_molecule_and_s": {"ωB97M-V": [-34.5, -29.9, -26.9, -24.8], "PW6B95-D3(BJ)": [-35.3, -30.6, -27.5, -25.3], "PBE0-D3(BJ)": [-34.7, -30.1, -27.1, -24.9], "r²SCAN-D4": [-30.0, -26.4, -24.0, -22.3], "CCSD(T)": [-35.2, -30.5, -27.4, -25.2], "range": [5.3, 4.2, 3.5, 3.0]}, "ωB97M-V_log10_chance_per_collision": [-25.2, -20.7, -17.7, -15.6], "ωB97M-V_limited_at_300_°C_by": "a saddle", "ωB97M-V_tunnelling_factor_at_the_highest_saddle": [2.1, 1.6, 1.3, 1.2]}, "doubts": ["A single product has to lose its energy in collisions, so at a reactor's low pressure the rate can be far lower, or the product may fall apart in another way.", "Some of these results are doubtful; see the notes after them."], "notes_on_the_results": {"doubts": ["The product's values are for its lowest isomer, whose new ligands are 180° apart. The path may end in a higher isomer that has them side by side, and no way between the two was sought."]}, "run_times": ["search over shapes, conformers and spins, with the learned potential OrbMol-v2, 3 runs (2 to 15 atoms): 12 to 57 s each on 4 vCPUs (AMD EPYC, Intel Xeon).", "ωB97X-D3(BJ) relaxations and vibrations, and single points in four functionals, in PySCF, 2 runs (13 to 15 atoms): 844 to 1,288 s each on 8 vCPUs (AMD EPYC, Intel Xeon).", "ωB97X-D3(BJ) relaxations and vibrations, and single points in four functionals, in PySCF (2 atoms): 10 s on 4 vCPUs (AMD EPYC).", "search for a reaction's path, with the learned potential OrbMol-v2, 2 runs (15 atoms): 309 to 386 s each on 16 vCPUs (AMD EPYC, Intel Xeon).", "ωB97X-D3(BJ) saddle search and vibrations, and single points in four functionals, in PySCF (15 atoms): 620 s on 8 vCPUs (AMD EPYC).", "CCSD(T) in a triple-zeta basis, and MP2 in that and a quadruple-zeta one, in PySCF, 2 runs (15 atoms): 6,392 to 9,225 s each on 32 vCPUs (AMD EPYC).", "CCSD(T) in a triple-zeta basis, and MP2 in that and a quadruple-zeta one, in PySCF (13 atoms): 2,794 s on 16 vCPUs (AMD EPYC).", "CCSD(T) in a triple-zeta basis, and MP2 in that and a quadruple-zeta one, in PySCF (2 atoms): 4 s on 4 vCPUs (AMD EPYC).", "search for forms with the ligands in other places, with the learned potential OrbMol-v2 (15 atoms): 53 s on 4 vCPUs (AMD EPYC).", "ωB97X-D3(BJ) relaxations and vibrations, and single points in four functionals, in PySCF (15 atoms): 999 s on 16 vCPUs (Intel Xeon)."]}